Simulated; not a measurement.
{"property": "migration barrier, by several methods", "host": "TiO2", "host_structure": "anatase", "defect": "vacancy of O", "charge": 2, "unpaired_electrons": 0, "definition": "One hop of an atom of O into the fully charged vacancy, over the shortest distance between two sites of that element (in r²SCAN's perfect crystal, 2.46 Å), counted from the lower of its two ends. It had one elastic band, and no other path or form was sought, so it needn't be the barrier to long-range diffusion. That charge needn't be the stable one. This hop runs at 50° to the c axis, which lies along z.", "in_every_method": "The structures are r²SCAN's, in fixed supercells on the host's r²SCAN lattice, and the other methods' values are at those. A method shares the doubts of those that it builds on. There is no zero-point, thermal or spin–orbit term, and the two functionals have no added dispersion term. The supercells have no spin polarisation. A charged cell has a uniform background, and no correction, which would nearly cancel in a barrier.", "check_against_measurements": "The measured barriers were in cubic halides, LiH, MgO and SrTiO₃, and all but one were under 1 eV, so they say little of other oxides, nitrides or higher charges, whose errors may be several times as large.", "methods": [{"method": "r²SCAN", "program": "dft", "how": "Plane-wave PAW DFT at 520 eV, in 216 sites. The structures were relaxed with one mean-value k-point, and the value is from single points with 2×2×2 k-points.", "known_error": "It missed 18 measured barriers of vacancies in simple salts and oxides by 0.10 eV on average (at worst 0.34 too low).", "barrier_eV": 0.02, "energies_of_the_band's_images_as_relaxed_eV": [0.0, 0.01, 0.02, 0.02, 0.02, 0.01, 0.0]}, {"method": "HSE06", "program": "dft", "how": "r²SCAN's value, plus the change from r²SCAN to HSE06 in self-consistent single points, in 96 sites at 520 eV with 2×2×2 k-points.", "known_error": "It missed 18 measured barriers of vacancies in simple salts and oxides by 0.12 eV on average (at worst 0.38 too low).", "why_null": "In this method r²SCAN's saddle lies below its minimum, so they aren't this method's own.", "barrier_eV": null}, {"method": "RPA+ on r²SCAN's orbitals", "program": "dft", "how": "r²SCAN's value, plus the change from r²SCAN to exact exchange with random-phase correlation and a local short-range correction, evaluated once on r²SCAN's orbitals. That is for the whole cell of 96 sites at 500 eV, without the cores' correlation, at the one k-point (½, ½, 0).", "known_error": "It missed 18 measured barriers of vacancies in simple salts and oxides by 0.09 eV on average (at worst 0.33 too low). Another k-point moved its change by up to 0.24 eV in a test with a small gap, and by 0.03 or less in four others.", "barrier_eV": 0.07, "each_run_with_its_scf": ["24.6 minutes on 32 vCPUs, with 26 GiB", "23.3 minutes on 32 vCPUs, with 26 GiB"]}, {"method": "RPA+ on HSE06's orbitals", "program": "dft", "how": "HSE06's value, plus the change from HSE06 to exact exchange with random-phase correlation and a local short-range correction, evaluated once on HSE06's orbitals. That is for the whole cell of 96 sites at 500 eV, without the cores' correlation, at the one k-point (½, ½, 0).", "known_error": "It missed 18 measured barriers of vacancies in simple salts and oxides by 0.09 eV on average (at worst 0.34 too low). Other k-points moved its change by up to 0.05 eV in five hops in Si and Ge.", "doubts": ["Some of these results are doubtful; see the notes after them."], "barrier_eV": 0.04, "each_run_with_its_scf": ["31.1 minutes on 32 vCPUs, with 36 GiB", "32.2 minutes on 32 vCPUs, with 36 GiB"], "notes_on_the_results": {"doubts": ["It builds on HSE06, in which r²SCAN's saddle lies below its minimum, so those structures may not suit this method either."]}}, {"method": "CCSD(T) embedded in RPA+", "program": "dft", "how": "The value in RPA+ on HSE06's orbitals, plus the change when coupled cluster with singles, doubles and perturbative triples replaces it for 40 electrons on and around 2 O and 3 Ti, in the same cell and at the same k-point. It keeps about 8 to 11 virtual natural orbitals for each occupied one, with an MP2 correction for more. The rest of the crystal stays in RPA+.", "known_error": "It missed 18 measured barriers of vacancies in simple salts and oxides by 0.09 eV on average (at worst 0.34 too low). A larger region or more virtual orbitals moved it by up to 0.03 eV in five simple closed-shell hops.", "barrier_eV": 0.08, "each_run_with_its_scf_and_rpa": ["54.1 minutes on 32 vCPUs, with 36 GiB", "57.1 minutes on 32 vCPUs, with 36 GiB"]}], "warnings_in_those_runs": {"correlation_precision": "With these settings, the correlated method runs partly below double precision."}, "structures": {"about": "r²SCAN's places in the smaller cell, in Å, of the atoms near the change, at the minimum and then at the saddle, where like atoms are paired by nearness. A star marks CCSD(T)'s region.", "unit_cell_ang": [[0.0, -3.778, 0.0], [-3.778, 0.0, 0.0], [1.889, -1.889, -4.792]], "supercell_ang": [[-7.556, -7.556, 0.0], [7.556, -7.556, 0.0], [0.0, 7.556, 9.583]], "atoms": ["O* 0.00 0.00 0.00 → 0.00 -0.79 -0.57", "Ti* 0.00 0.41 -1.86 → 0.00 0.38 -1.93", "Ti* 0.00 -1.68 0.83 → 0.00 -1.96 0.78", "Ti* 0.00 2.07 0.66 → 0.00 2.32 0.75", "O* 0.00 2.12 -1.40 → 0.00 2.06 -1.20", "O -1.85 0.05 -2.18 → -1.90 0.23 -2.23", "O 1.91 -1.70 1.09 → 1.90 -1.81 1.09", "O -1.91 -1.70 1.09 → -1.90 -1.81 1.09", "O 1.85 0.05 -2.18 → 1.90 0.23 -2.23", "O -1.88 1.97 1.02 → -1.84 1.93 1.04", "O 1.88 1.97 1.02 → 1.84 1.93 1.04", "O 0.00 -3.29 -0.08 → 0.00 -3.64 0.06", "O 0.00 -1.73 2.68 → 0.00 -1.73 2.68", "O 0.00 2.01 2.59 → 0.00 2.11 2.67"]}, "run_times": ["r²SCAN relaxation of the crystal, in the DFT code (6 atoms): 12 s on 16 vCPUs (AMD EPYC).", "r²SCAN relaxation, in the DFT code, 4 runs (95 to 215 atoms): 20 to 91 s each on 16 vCPUs (AMD EPYC).", "r²SCAN elastic band, in the DFT code, 2 runs (95 to 215 atoms): 57 to 262 s each on 32 vCPUs (AMD EPYC).", "r²SCAN single point, in the DFT code, 4 runs (95 to 215 atoms): 24 to 166 s each on 16 vCPUs (AMD EPYC, Intel Xeon).", "HSE06 single point, in the DFT code, 2 runs (95 atoms): 119 to 211 s each on 16 vCPUs (AMD EPYC, Intel Xeon).", "RPA+ single point on r²SCAN's orbitals, in the DFT code, 2 runs (95 atoms): 1,398 to 1,480 s each on 32 vCPUs (AMD EPYC).", "RPA+ single point on HSE06's orbitals, in the DFT code, 2 runs (95 atoms): 1,867 to 1,932 s each on 32 vCPUs (AMD EPYC).", "CCSD(T) within RPA+ single point on HSE06's orbitals, in the DFT code, 2 runs (95 atoms): 3,248 to 3,425 s each on 32 vCPUs (AMD EPYC)."]}